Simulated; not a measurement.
{"formula": "Hf3Se4", "space_group": "C2/m", "property": "plasma frequency and Fermi velocity", "method": {"name": "r²SCAN", "program": "The DFT code and BoltzTraP2 26.3.1", "known_error": "In our tests on 28 metals, its plasma frequencies missed the measured ones by 13% in the median and were mostly too high, most of all in the magnets Fe and FeSn, at 1.7 and 2.6 times the measured."}, "notes": ["BoltzTraP2 interpolated the bands from 1102 irreducible k-points. The sums over the Fermi surface are at 300 K, without spin–orbit coupling. The plasma frequency is Drude's, unscreened. All electrons are taken to have one mean free path λ, which isn't calculated. Correlations that make electrons heavier are left out."], "caution": "The crystal's structure or ground state is in some doubt; see the notes after the results.", "values": {"plasma_frequency_eV": 2.38, "rms_fermi_velocity_1e5_m_per_s": 3.26, "resistivity_times_mean_free_path_1e-16_ohm_m2": 30.5, "lowest_plasma_frequency_eV": 1.45, "highest_plasma_frequency_eV": 2.85, "resistivity_times_mean_free_path_along_best_axis_1e-16_ohm_m2": 23.0, "resistivity_times_mean_free_path_along_worst_axis_1e-16_ohm_m2": 71.7}, "structure": {"cell": {"a": 14.399, "b": 3.634, "c": 6.675, "beta": 118.41}, "sites": [["Hf", "2a", 0, 0, 0], ["Hf", "4i", 0.2539, 0, 0.2029], ["Se", "4i", 0.1049, 0, 0.7653], ["Se", "4i", 0.3637, 0, 0.696]], "relaxed_in": "r²SCAN", "starting_structure": "a guess, made by putting other elements into another crystal's structure, and relaxing or resizing it with learned potentials"}, "ground_state": {"method": "r²SCAN", "program": "dft", "energy_above_hull_meV_per_atom": 76, "magnetic_order": "none"}, "notes_on_the_results": {"notes": ["The plasma frequency is 2.85 eV at 4° from a, 2.61 along b and 1.45 at 4° from the normal to the ab plane, with a root mean square of 2.38. On their own k-mesh, these sums have 0.45 states per eV and atom at the Fermi level.", "The resistivity times λ is 23.0 × 10⁻¹⁶ Ω m² along a, 24.3 along b and 71.7 normal to the ab plane, with a harmonic mean of 30.5.", "The remaining notes are on the crystal's structure and ground state.", "Another structure of this formula, one built by analogy with a form of Ti₃Se₄, in space group P6_3/m, lies 34 meV per atom below the crystal."]}, "run_times": {"this_property": ["r²SCAN single point with band energies, 5 runs (7 atoms, 288 k-points): from 11 s (bands at 144 k-points) to 22 s (bands at 1,102 k-points) on 16 vCPUs (AMD EPYC), summing to 79 s.", "BoltzTraP2, band interpolation and Boltzmann transport, 3 runs (7 atoms, 4 bands): from 2 s (144 irreducible k-points) to 6 s (1,102 irreducible k-points) on 4 vCPUs (Intel Xeon), summing to 11 s.", "Together these used 22 vCPU-minutes."]}}